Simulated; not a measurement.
{"material": "Im-3m Fe(110) on Pmn2₁ Cu₂ZnSiS₄(010)", "family": "metals on semiconductors and insulators", "design": {"substrate": "Cu2ZnSiS4", "film": "Fe", "fit": 1}, "method": "One abrupt interface between two stoichiometric slabs in vacuum, at 0 K, with the film strained to the substrate. Indices are on the axes of each space group's standard setting. Each crystal was relaxed beforehand in r²SCAN+rVV10 in VASP. The learned potential PET-MAD ranked its faces and endings, and with D3 chose the arrangement, and but for magnetic metals and some other magnets set the film's thinning and inner displacements and each slab's far face, which DFT holds as they are. r²SCAN+rVV10 in our DFT code (PAW, 480 eV, dipole correction) relaxed up to 6 Å on each side of the interface, and the same atoms of each slab alone, for up to three pairs of endings. The values are those of the pair with the highest work of separation less the cost of its two cuts, which is the potential's less what the bare slabs gain in DFT. Band edges are those of the unstrained bulk crystals in HSE06, plus any spin–orbit shift from r²SCAN in VASP, lined up by the atoms' potentials in each slab's middle, and followed to the interface along any field there.", "check_against_measurements": {"summary": "The barriers were compared with published measurements on 249 pairs, whatever face was measured and with a pair's two barriers related by its measured gap, and were 0.45 eV off for electrons and 0.53 for holes (root mean square), with the largest misses on wide gaps. Their differences between two substrates under one metal beat predicting none, though for electrons only narrowly without the gaps of over 5 eV, but those between two metals on one substrate didn't: they were 0.44 eV off against 0.38, though 70% of those measured at 0.2 eV or more had the right sign. The works were compared with those of 62 pairs, mostly from liquid drops on ceramics or glass and then raised by 28% (the median by which the solid metals' calculated surface energies exceed their liquids' measured surface tensions), and were 0.76 J/m² too high on average, most of all on nitrides, SiC and diamond, and their differences were worse than predicting none (1.04 against 0.54 J/m²). The dipole is unchecked. Where two metals' barriers were calculated to differ by 0.65 eV or more, the measured difference was typically a third of that, so a ranking of metals is the calculation's, and may not hold in real contacts. The 25 electron barriers that were calculated at 0.6 eV or less, with 1.5 eV or more for holes, were 0.5 eV too low on average. About a fifth of the library was added after this comparison: most of its magnets, ordered alloys and semimetals, every crystal of over 24 atoms, and those with Pr, Nd or a noble gas. Eleven electron barriers with those metals, seven of them Cr's, were then 0.77 eV off, or 0.43 without Cr on BN, which was 2.2 eV too low. Three more were stopped unfinished.", "properties": {"electron barrier": {"bar": "missed, with an error in a change of substrate of 0.63 eV, against a bar of 0.40 and 1.31 for predicting no change", "least_change_taken_as_resolved": "0.65 eV"}, "hole barrier": {"bar": "missed, with an error in a change of substrate of 0.80 eV, against a bar of 0.40 and 1.71 for predicting no change", "least_change_taken_as_resolved": "0.8 eV"}}, "failed": {"a barrier's change between two metals on one substrate": "an error of 0.44 eV, against a bar of 0.40 and 0.38 for predicting no change", "work of separation": "an error in a change of 1.04 J/m², against a bar of 0.45 and 0.54 for predicting no change"}}, "known_limit": "Against measurements of liquid metals on crystals with a gap, this method's works of separation did worse than predicting no change. They are those of ideal, clean faces, and can be many times the measured ones, above all on diamond, SiC and nitrides.", "warnings": ["Nothing tests how far the two crystals would react in time, or whether this interface could be grown. Other faces, endings or oxygen contents can give very different values."], "caution": "Some of these results are doubtful; see the notes after them.", "substrate": {"formula": "Cu2ZnSiS4", "space_group": "Pmn2_1", "lattice_lengths_A": [7.283, 6.384, 6.099], "face": "(010)", "cells_in_the_ending": 1, "outer_planes_before_relaxing": "Cu₂S₂, ZnSiS₂ at 1.1 Å", "on_the_relaxed_bare_face": "each element's outermost atom lies at a depth of 0.0 Å for S, 0.7 Å for Cu, 1.1 Å for Si and 1.2 Å for Zn", "hse06_gap_eV": 2.7, "r2scan_rvv10_gap_without_spin_orbit_coupling_eV": 1.81, "spin_orbit_coupling_included": true, "bare_ionisation_energy_eV": 5.8, "bare_electron_affinity_eV": 3.1}, "film": {"formula": "Fe", "space_group": "Im-3m", "lattice_lengths_A": [2.855, 2.855, 2.855], "face": "(110)", "cells_in_the_ending": 1, "outer_planes_before_relaxing": "Fe, Fe at 2.0 Å", "note": "The lattice lengths are the unstrained crystal's, and the bare levels the strained film's.", "bare_work_function_eV": 5.1}, "fit": "8 cells of Fe(110) on 1 of Cu₂ZnSiS₄(010), with [3-31] along [001], in 44.4 Å² and 96 atoms; the film is strained by +0.3% and −4.0% in the plane and +2.0% along its normal", "values": {"electron_barrier_eV": 1.92, "hole_barrier_eV": 0.78, "work_of_separation_J_per_m2": 1.58, "shortest_distance_across_A": 2.27, "interface_dipole_eV": 0.08}, "standard_errors": {}, "definitions": {"electron_barrier_eV": "The substrate's conduction edge less the Fermi level.", "hole_barrier_eV": "The Fermi level less the substrate's valence edge.", "work_of_separation_J_per_m2": "The energy to part the interface into two relaxed slabs, with the film still strained.", "shortest_distance_across_A": "The shortest distance between an atom of the substrate and one of the film.", "interface_dipole_eV": "How far joining raises the film's levels against the substrate's, from where a common vacuum level puts them."}, "search": ["the learned potential PET-MAD, with D3's dispersion, relaxed 32 placings, and has a work of separation of 2.30 J/m² for this one", "Cu₂ZnSiS₄ ends, before relaxing and in one cell of its face, in Cu₂S₂, ZnSiS₂ at 1.1 Å", "the potential has no spin, and was given Cr in place of Fe", "in the search, ferromagnetic Fe kept its bulk's structure throughout"], "other_endings": [], "bonding": "shortest distance across 2.27 Å (Fe–Si, the film's atom first); contacts within 1.17 times their covalent radii and 0.7 Å of both atoms' shortest: Fe–Si 6.8 per nm² at 2.27–2.45 Å, Fe–S 13.5 per nm² at 2.29–2.69 Å, Fe–Cu 15.8 per nm² at 2.44–2.84 Å", "structure": {"cell_A": [[6.099, 0.0, 0.0], [0.0, 7.283, 0.0], [0.0, 0.0, 43.2]], "symbols": "S S Cu Cu S Si Zn S S Zn Si S Cu Cu S S S S Cu Cu S Si Zn S S Zn Si S Cu Cu S S S S Cu Cu S Si Zn S S Zn Si S Cu Cu S S Fe Fe Fe Fe Fe Fe Fe Fe Fe Fe Fe Fe Fe Fe Fe Fe Fe Fe Fe Fe Fe Fe Fe Fe Fe Fe Fe Fe Fe Fe Fe Fe Fe Fe Fe Fe Fe Fe Fe Fe Fe Fe Fe Fe Fe Fe Fe Fe", "substrate_atoms": 48, "positions_from_the_learned_potential_A": [[0.71, 1.73, 6.79], [0.71, 5.56, 6.79], [2.79, 1.82, 7.48], [2.79, 5.46, 7.49], [4.01, 7.28, 7.81], [0.08, 0.0, 7.88], [0.13, 3.65, 8.02], [3.85, 3.64, 8.15], [0.76, 0.0, 9.93], [3.09, 0.0, 9.97], [3.1, 3.64, 10.15], [0.96, 3.64, 10.2], [6.09, 1.79, 11.11], [6.09, 5.5, 11.11], [3.83, 1.9, 11.17], [3.83, 5.39, 11.17], [0.77, 1.73, 13.27], [0.77, 5.55, 13.27], [3.03, 1.84, 13.32], [3.03, 5.44, 13.32], [4.0, 0.0, 14.25], [0.05, 0.0, 14.32], [0.04, 3.64, 14.44], [3.8, 3.64, 14.49], [0.75, 0.0, 16.33], [3.09, 0.0, 16.38], [3.09, 3.64, 16.5], [0.95, 3.64, 16.56], [6.08, 1.8, 17.5], [6.08, 5.48, 17.5], [3.82, 1.91, 17.55], [3.82, 5.37, 17.55], [0.85, 1.68, 19.62], [0.84, 5.56, 19.63], [3.14, 2.03, 19.75], [3.14, 5.25, 19.74], [4.0, 7.28, 20.57], [0.05, 7.26, 20.66], [5.88, 3.61, 20.41], [3.81, 3.64, 21.13], [0.68, 0.02, 22.74], [3.01, 7.12, 22.6], [2.22, 3.34, 24.25], [0.96, 3.67, 22.58], [0.17, 2.04, 24.01], [0.31, 5.32, 23.98], [3.67, 1.56, 24.24], [3.76, 5.71, 24.37], [5.49, 6.81, 36.41], [5.11, 5.44, 34.35], [5.49, 6.81, 32.29], [5.11, 5.44, 30.23], [5.49, 6.81, 28.17], [5.11, 5.44, 26.11], [1.68, 0.44, 36.41], [1.29, 6.35, 34.35], [1.68, 0.44, 32.29], [1.29, 6.35, 30.23], [1.68, 0.44, 28.17], [1.29, 6.35, 26.11], [3.96, 1.35, 36.41], [3.58, 7.27, 34.35], [3.96, 1.35, 32.29], [3.58, 7.27, 30.23], [3.96, 1.35, 28.17], [3.58, 7.27, 26.11], [0.15, 2.26, 36.41], [5.87, 0.89, 34.35], [0.15, 2.26, 32.29], [5.87, 0.89, 30.23], [0.15, 2.26, 28.17], [5.87, 0.89, 26.11], [2.44, 3.17, 36.41], [2.06, 1.8, 34.35], [2.44, 3.17, 32.29], [2.06, 1.8, 30.23], [2.44, 3.17, 28.17], [2.06, 1.8, 26.11], [4.72, 4.08, 36.41], [4.34, 2.71, 34.35], [4.72, 4.08, 32.29], [4.34, 2.71, 30.23], [4.72, 4.08, 28.17], [4.34, 2.71, 26.11], [0.91, 4.99, 36.41], [0.53, 3.62, 34.35], [0.91, 4.99, 32.29], [0.53, 3.62, 30.23], [0.91, 4.99, 28.17], [0.53, 3.62, 26.11], [3.2, 5.9, 36.41], [2.82, 4.53, 34.35], [3.2, 5.9, 32.29], [2.82, 4.53, 30.23], [3.2, 5.9, 28.17], [2.82, 4.53, 26.11]], "relaxed_positions_A": [[0.71, 1.73, 6.79], [0.71, 5.56, 6.79], [2.79, 1.82, 7.48], [2.79, 5.46, 7.49], [4.01, 7.28, 7.81], [0.08, 0.0, 7.88], [0.13, 3.65, 8.02], [3.85, 3.64, 8.15], [0.76, 0.0, 9.93], [3.09, 0.0, 9.97], [3.1, 3.64, 10.15], [0.96, 3.64, 10.2], [6.09, 1.79, 11.11], [6.09, 5.5, 11.11], [3.83, 1.9, 11.17], [3.83, 5.39, 11.17], [0.77, 1.73, 13.27], [0.77, 5.55, 13.27], [3.03, 1.84, 13.32], [3.03, 5.44, 13.32], [4.0, 0.0, 14.25], [0.05, 0.0, 14.32], [0.04, 3.64, 14.44], [3.8, 3.64, 14.49], [0.75, 0.0, 16.33], [3.09, 0.0, 16.38], [3.09, 3.64, 16.5], [0.95, 3.64, 16.56], [6.08, 1.8, 17.5], [6.08, 5.48, 17.5], [3.82, 1.91, 17.55], [3.82, 5.37, 17.55], [0.82, 1.69, 19.64], [0.81, 5.57, 19.65], [3.11, 1.98, 19.77], [3.09, 5.31, 19.75], [3.97, 7.28, 20.62], [0.02, 7.27, 20.69], [5.88, 3.62, 20.44], [3.78, 3.65, 21.07], [0.67, 0.05, 22.78], [2.99, 7.14, 22.68], [2.21, 3.32, 24.3], [0.93, 3.7, 22.66], [0.05, 2.07, 24.05], [0.18, 5.37, 23.99], [3.76, 1.71, 24.05], [3.82, 5.58, 24.26], [5.49, 6.81, 36.32], [5.11, 5.45, 34.26], [5.49, 6.81, 32.2], [5.1, 5.45, 30.16], [5.49, 6.82, 28.15], [5.12, 5.46, 26.14], [1.67, 0.44, 36.32], [1.29, 6.36, 34.26], [1.67, 0.44, 32.2], [1.3, 6.36, 30.16], [1.68, 0.44, 28.1], [1.29, 6.37, 26.07], [3.96, 1.35, 36.32], [3.58, 7.27, 34.26], [3.96, 1.35, 32.2], [3.58, 7.27, 30.15], [3.96, 1.34, 28.1], [3.57, 7.28, 25.96], [0.15, 2.26, 36.32], [5.87, 0.89, 34.26], [0.15, 2.26, 32.2], [5.87, 0.9, 30.16], [0.15, 2.27, 28.13], [5.86, 0.85, 26.15], [2.44, 3.17, 36.32], [2.06, 1.8, 34.26], [2.44, 3.17, 32.2], [2.05, 1.81, 30.15], [2.44, 3.18, 28.1], [2.0, 1.76, 26.08], [4.72, 4.08, 36.32], [4.34, 2.72, 34.26], [4.72, 4.08, 32.2], [4.34, 2.71, 30.15], [4.72, 4.07, 28.14], [4.37, 2.75, 26.06], [0.91, 4.99, 36.32], [0.53, 3.63, 34.26], [0.91, 4.99, 32.2], [0.53, 3.63, 30.16], [0.91, 4.99, 28.13], [0.55, 3.65, 26.07], [3.2, 5.9, 36.32], [2.82, 4.54, 34.26], [3.2, 5.9, 32.2], [2.82, 4.54, 30.15], [3.2, 5.91, 28.1], [2.83, 4.58, 26.08]], "largest_force_eV_per_A": 0.043}, "notes_on_the_results": {"warnings": ["The joined cell has rearranged, moving an atom of Si in Cu₂ZnSiS₄ by 1.7 Å, and another search could end elsewhere."]}, "run_times": ["structure search with the learned potential PET-MAD and D3 (96 atoms): 167 s on 16 vCPUs (AMD EPYC).", "r²SCAN+rVV10 potentials and edges of a bulk crystal in our DFT code (16 atoms): 27 s on 16 vCPUs (AMD EPYC).", "HSE06 band edges of a bulk crystal in our DFT code (16 atoms): 15 s on 16 vCPUs (AMD EPYC).", "r²SCAN+rVV10 relaxation of a slab in our DFT code, 3 runs (48 to 96 atoms): 47 to 2,463 s each on 16 vCPUs (AMD EPYC, Intel Xeon).", "r²SCAN+rVV10 single point of a slab in our DFT code (96 atoms): 545 s on 60 vCPUs (Intel Xeon).", "r²SCAN+rVV10 single point of a slab in our DFT code, 2 runs (48 atoms): 77 to 81 s each on 16 vCPUs (AMD EPYC, Intel Xeon)."]}